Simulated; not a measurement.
{"formula": "Sc8Ni3", "space_group": "C2/m", "property": "magnetic ground state among collinear orders", "method": {"name": "r²SCAN", "program": "dft", "known_error": "On metals of V to Ni other than oxides and halides in our tests, it told rightly whether a magnet has a net moment or is an antiferromagnet in 82 of 96, made strong magnets' net moments 14% too large on average, and gave moments to 13 of 22 that have no magnetic order. Its competing phases and elements may have used any of our builds. Put on one zero, their energies agreed within 0.13 meV per atom in nine of ten, but about one magnetic run in fifty ended in another state."}, "notes": ["The moments are spins alone, and a site's is that within a sphere whose radius is about 0.4 of its atom's shortest bond.", "A label such as Sc1 counts that element's sites, in the structure's order.", "The polarisation is averaged over about 0.1 eV.", "Moments that are too large can reverse the polarisation's sign, as they do in iron.", "In our tests r²SCAN made most magnetic metals' net moments too large, a few by over half. A weak moment can be several times too large, and even a large one may not be real."], "caution": "Some of these results are doubtful; see the notes after them.", "structure": {"cell": {"a": 15.67, "b": 4.658, "c": 6.208, "beta": 108.94}, "sites": [["Sc", "4i", 0.0963, 0, 0.4504], ["Sc", "4i", 0.1704, 0, 0.9726], ["Sc", "4i", 0.3024, 0, 0.6889], ["Sc", "4i", 0.4674, 0, 0.2105], ["Ni", "2a", 0, 0, 0], ["Ni", "4i", 0.3181, 0, 0.3005]], "relaxed_in": "r²SCAN", "starting_structure": "a guess, made by putting other elements into another crystal's structure, and relaxing or resizing it with learned potentials"}, "values": {"magnetic_order": "ferromagnetic", "kind_of_order_is_decided_in_this_method": false, "net_moment_μB_per_formula_unit": 0.53, "magnetisation_T": 0.029, "site_moments_μB": {"Sc1": 0.08, "Sc4": 0.03, "Ni1": 0.22}, "spin_polarisation_at_fermi_level_percent": 21, "list_of_orders": [{"order": "parallel spins", "energy_meV_per_magnetic_atom": 0}, {"order": "spins opposed in none of the Ni1–Ni1 pairs at 6.21 Å and all at 8.17 Å", "energy_meV_per_magnetic_atom": 1.1}, {"order": "no moments", "energy_meV_per_magnetic_atom": 3.6}, {"order": "spins opposed in all of the Ni1–Ni1 pairs at 6.21 Å and none at 8.17 Å", "energy_meV_per_magnetic_atom": 5.2}]}, "ground_state": {"method": "r²SCAN", "program": "dft", "energy_above_hull_meV_per_atom": 12}, "notes_on_the_results": {"notes": ["By their coarse meshes of k-points, the list's energies can be several meV off.", "The magnetic order is undecided, since the lowest states are too close to rank with confidence. One of them has no moments, and the values are for another. DFT often gives a metal weak moments that the real one lacks, so this one's may not be real.", "This is the lowest state found from seven collinear starts. The list's distances and energies, per magnetic atom, are from rougher runs with fewer k-points, on the structure relaxed from parallel spins. With the two compared states relaxed and with the full k-points, the best other state, which has no moments, lies 2.8 meV per magnetic atom higher. The atoms that count as magnetic here are 1/3 of the Ni."]}}